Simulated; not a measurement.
{"formula": "Cu2Cr3HfSe8", "space_group": "R-3m", "property": "magnetic ground state among collinear orders", "method": {"name": "r²SCAN", "program": "dft", "known_error": "On metals of V to Ni other than oxides and halides in our tests, it told rightly whether a magnet has a net moment or is an antiferromagnet in 82 of 96, made strong magnets' net moments 14% too large on average, and gave moments to 13 of 22 that have no magnetic order. Its competing phases and elements may have used one too. Put on one zero, their energies agreed within 0.13 meV per atom in nine of ten, but about one magnetic run in fifty ended in another state."}, "notes": ["The moments are spins alone, and a site's is that within a sphere whose radius is about 0.4 of its atom's shortest bond.", "A label such as Se1 counts that element's sites, in the structure's order.", "The values with spin–orbit coupling rest on a further run, with no atom moved and the spins started along c. All the others leave it out.", "The polarisation is averaged over about 0.1 eV.", "Moments that are too large can reverse the polarisation's sign, as they do in iron.", "In our tests r²SCAN made most magnetic metals' net moments too large, a few by over half. A weak moment can be several times too large, and even a large one may not be real.", "Without a U, r²SCAN can turn an insulating sulfide or selenide with moments into a metal, as r²SCAN did GaV₄S₈ in our tests, though most such metals had no gap in HSE06 either."], "caution": "Some of these results are doubtful; see the notes after them.", "values": {"magnetic_order": "ferromagnetic", "kind_of_order_is_decided_in_this_method": false, "net_moment_μB_per_formula_unit": 8.37, "magnetisation_T": 0.33, "site_moments_μB": {"Cu": -0.1, "Cr": 2.91, "Se1": -0.12, "Se2": -0.08}, "spin_polarisation_at_fermi_level_percent": 54, "with_spin_orbit": {"sizes_of_spin_moments_μB": {"Cr": 2.91}, "net_spin_moment_μB_per_formula_unit": 8.54}, "without_it_on_the_same_k_points": {"sizes_of_spin_moments_μB": {"Cr": 2.91}, "net_spin_moment_μB_per_formula_unit": 8.52}, "list_of_orders": [{"order": "parallel spins", "energy_meV_per_magnetic_atom": 0}, {"order": "spins opposed in none of the Cr–Cr pairs at 3.75 Å, all at 6.38 Å and none at 6.49 Å", "energy_meV_per_magnetic_atom": 1.1}, {"order": "spins opposed in 1/3 of the Cr–Cr pairs at 3.75 Å, 1/3 at 6.38 Å and 2/3 at 6.49 Å", "energy_meV_per_magnetic_atom": 18.5}, {"order": "spins opposed in 1/3 of the Cr–Cr pairs at 3.75 Å, 1/6 at 6.38 Å and 2/3 at 6.49 Å", "energy_meV_per_magnetic_atom": 18.6}]}, "structure": {"cell": {"a": 7.492, "c": 18.017}, "sites": [["Cu", "6c", 0, 0, 0.3733], ["Cr", "9d", 0.5, 0, 0.5], ["Hf", "3a", 0, 0, 0], ["Se", "6c", 0, 0, 0.2415], ["Se", "18h", 0.1622, 0.8378, 0.0889]], "relaxed_in": "r²SCAN", "starting_structure": "a guess, made by putting other elements into another crystal's structure, and relaxing or resizing it with learned potentials"}, "ground_state": {"method": "r²SCAN", "program": "dft", "energy_above_hull_meV_per_atom": 6}, "notes_on_the_results": {"notes": ["By their coarse meshes of k-points, the list's energies can be several meV off.", "The magnetic order is undecided, since the lowest states are too close to rank with confidence. One of them has opposed spins and no net moment, and the values are for another.", "This is the lowest state found from nine collinear starts. The list's distances and energies, per Cr, are from rougher runs with fewer k-points, on the structure relaxed from parallel spins. With the full k-points, and relaxed only where that promised a gain, the best other state lies 0.3 meV per Cr higher. The list leaves out further states, from +37 up."]}}